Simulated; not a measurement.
{"material": "Pbcm PbO(100) on I4/mmm Sr₄As₂O(101)", "family": "junctions of semiconductors and insulators", "design": {"substrate": "Sr4As2O", "film": "PbO", "fit": 1}, "method": "One abrupt interface between two stoichiometric slabs in vacuum, at 0 K, with the film strained to the substrate. Indices are on the axes of each space group's standard setting. Each crystal was relaxed beforehand in r²SCAN+rVV10 in VASP. The learned potential PET-MAD ranked its faces and endings, and with D3 chose the arrangement, and but for magnetic metals and some other magnets set the film's thinning and inner displacements and each slab's far face, which DFT holds as they are. r²SCAN+rVV10 in our DFT code (PAW, 480 eV, dipole correction) relaxed up to 6 Å on each side of the interface, and the same atoms of each slab alone, for up to three pairs of endings. The values are those of the pair with the highest work of separation less the cost of its two cuts, which is the potential's less what the bare slabs gain in DFT. Band edges are those of the unstrained bulk crystals in HSE06, plus any spin–orbit shift from r²SCAN in VASP, lined up by the atoms' potentials in each slab's middle, and followed to the interface along any field there.", "check_against_measurements": {"summary": "The valence offsets were compared with published measurements on 103 pairs, whatever face was measured, and the conduction offsets on 40, many of them derived from measured gaps. They were 0.91 and 0.93 eV off (root mean square). Half of the valence offsets were within 0.38 eV, but 19 missed by over 1 eV, and the worst by 3.9 eV. Sorted afterwards, those with a face that is said to be made neutral by a partly filled plane, or with a warning of a field, did no better than predicting no change, and those with a gap of over 6 eV were about 1.2 eV off. The work and the dipole are unchecked. About a fifth of the library was added after this comparison: most of its magnets, ordered alloys and semimetals, every crystal of over 24 atoms, and those with Pr, Nd or a noble gas.", "properties": {"valence offset": {"bar": "missed, with a mean error in a change of 0.92 eV, against a bar of 0.35 and 1.76 for predicting no change", "least_change_taken_as_resolved": "0.95 eV"}, "conduction offset": {"bar": "missed, with a mean error in a change of 0.70 eV, against a bar of 0.35 and 1.42 for predicting no change", "least_change_taken_as_resolved": "0.95 eV"}}}, "known_limit": "Our DFT code often warns that a k-mesh, which is shifted off Γ, lacks the crystal's symmetry. For 107 bulk crystals with that warning, the HSE06 gaps were within 0.1 eV of VASP's. Its effect on the slabs is untested.", "warnings": ["Nothing tests how far the two crystals would react in time, or whether this interface could be grown. Other faces, endings or oxygen contents can give very different values."], "substrate": {"formula": "Sr4As2O", "space_group": "I4/mmm", "lattice_lengths_A": [4.839, 4.839, 16.302], "face": "(101)", "cells_in_the_ending": 1, "outer_planes_before_relaxing": "Sr, As at 0.9 Å, Sr at 1.5 Å, As at 2.1 Å", "on_the_relaxed_bare_face": "each element's outermost atom lies at a depth of 0.0 Å for Sr, 0.7 Å for As and 3.2 Å for O", "hse06_gap_eV": 1.75, "r2scan_rvv10_gap_without_spin_orbit_coupling_eV": 1.52, "spin_orbit_coupling_included": true, "bare_ionisation_energy_eV": 3.02, "bare_electron_affinity_eV": 1.27}, "film": {"formula": "PbO", "space_group": "Pbcm", "lattice_lengths_A": [5.915, 5.502, 4.724], "face": "(100)", "cells_in_the_ending": 1, "outer_planes_before_relaxing": "Pb₂, O₂ at 0.6 Å, O₂ at 2.2 Å, Pb₂ at 2.7 Å", "on_the_relaxed_bare_face": "each element's outermost atom lies at a depth of 0.0 Å for Pb and 0.6 Å for O", "note": "The lattice lengths are the unstrained crystal's, and the bare levels the strained film's.", "hse06_gap_eV": 2.9, "r2scan_rvv10_gap_without_spin_orbit_coupling_eV": 2.45, "spin_orbit_coupling_included": true, "bare_ionisation_energy_eV": 5.49, "bare_electron_affinity_eV": 2.59}, "fit": "3 cells of PbO(100) on 2 of Sr₄As₂O(101), with [001] along [010], in 82.3 Å² and 166 atoms; the film is strained by +3.0% and +2.4% in the plane and −0.8% along its normal", "values": {"valence_offset_eV": -2.02, "conduction_offset_eV": -0.87, "work_of_separation_J_per_m2": 0.5, "shortest_distance_across_A": 2.79, "interface_dipole_eV": 0.45, "alignment": "staggered (type II), with the lower conduction edge in PbO and the higher valence edge in Sr₄As₂O"}, "standard_errors": {}, "definitions": {"valence_offset_eV": "The film's valence edge less the substrate's.", "conduction_offset_eV": "The film's conduction edge less the substrate's.", "work_of_separation_J_per_m2": "The energy to part the interface into two relaxed slabs, with the film still strained.", "shortest_distance_across_A": "The shortest distance between an atom of the substrate and one of the film.", "interface_dipole_eV": "How far joining raises the film's levels against the substrate's, from where a common vacuum level puts them."}, "search": ["the learned potential PET-MAD, with D3's dispersion, relaxed 32 placings of 2 pairs of endings, and has a work of separation of 0.54 J/m² for this one", "Sr₄As₂O ends, before relaxing and in one cell of its face, in Sr, As at 0.9 Å, Sr at 1.5 Å, As at 2.1 Å", "PbO ends, before relaxing and in one cell of its face, in Pb₂, O₂ at 0.6 Å, O₂ at 2.2 Å, Pb₂ at 2.7 Å"], "other_endings": ["in the same DFT with Sr₄As₂O ending in SrO, Sr at 0.8 Å, As at 1.7 Å, Sr at 2.3 Å, which ranks 0.13 J/m² behind: valence offset −2.40 eV, conduction offset −1.25 eV, dipole +0.52 eV and work of separation 0.38 J/m², with a bare ionisation energy of 2.56 eV for Sr₄As₂O and Pb–O nearest across (its joined cell's furthest atom, of O, moved 0.48 Å)"], "bonding": "shortest distance across 2.79 Å (O–Sr, the film's atom first); contacts within 1.17 times their covalent radii and 0.7 Å of both atoms' shortest: O–Sr 2.4 per nm² at 2.79–2.86 Å, Pb–As 1.2 per nm² at 3.09 Å, Pb–Sr 7.3 per nm² at 3.41–3.64 Å", "structure": {"cell_A": [[4.839, 0.0, 0.0], [0.0, 17.005, 0.0], [0.0, 0.0, 60.48]], "symbols": "Sr O Sr As Sr As Sr Sr O Sr As Sr As Sr Sr O Sr As Sr As Sr Sr O Sr As Sr As Sr Sr O Sr As Sr As Sr Sr O Sr As Sr As Sr Sr O Sr As Sr As Sr Sr O Sr As Sr As Sr Sr O Sr As Sr As Sr Sr O Sr As Sr As Sr Pb Pb O O O O Pb Pb Pb Pb O O O O Pb Pb Pb Pb O O O O Pb Pb Pb Pb O O O O Pb Pb Pb Pb O O O O Pb Pb Pb Pb O O O O Pb Pb Pb Pb O O O O Pb Pb Pb Pb O O O O Pb Pb Pb Pb O O O O Pb Pb Pb Pb O O O O Pb Pb Pb Pb O O O O Pb Pb Pb Pb O O O O Pb Pb", "substrate_atoms": 70, "positions_from_the_learned_potential_A": [[2.41, 6.69, 7.89], [4.83, 7.31, 8.07], [2.41, 0.95, 9.15], [2.42, 4.04, 9.78], [4.84, 6.01, 10.15], [2.42, 8.32, 10.86], [0.0, 2.83, 11.82], [2.42, 5.56, 12.57], [0.0, 5.59, 12.57], [4.84, 8.22, 13.36], [2.42, 2.7, 14.24], [4.84, 4.82, 14.87], [2.42, 6.94, 15.5], [0.0, 1.42, 16.39], [2.42, 4.13, 17.19], [4.84, 4.13, 17.19], [4.84, 6.84, 17.99], [2.42, 1.32, 18.88], [4.84, 3.44, 19.51], [2.42, 5.57, 20.14], [0.0, 0.05, 21.03], [2.42, 2.75, 21.83], [4.84, 2.75, 21.83], [4.84, 5.46, 22.63], [4.84, 8.44, 23.52], [4.84, 2.07, 24.15], [2.42, 4.25, 24.68], [2.42, 7.26, 25.74], [2.42, 1.38, 26.44], [0.0, 1.31, 26.48], [0.0, 4.17, 27.1], [0.01, 7.17, 28.21], [0.0, 1.02, 28.94], [2.42, 3.03, 28.98], [2.43, 5.83, 29.82], [4.83, 15.2, 7.89], [2.41, 15.82, 8.07], [4.83, 9.45, 9.15], [4.84, 12.54, 9.78], [2.42, 14.51, 10.15], [4.84, 16.82, 10.86], [2.42, 11.33, 11.82], [4.84, 14.06, 12.57], [2.42, 14.1, 12.57], [2.42, 16.72, 13.36], [4.84, 11.2, 14.24], [2.42, 13.32, 14.87], [4.84, 15.44, 15.5], [2.42, 9.93, 16.39], [4.84, 12.63, 17.19], [2.42, 12.63, 17.19], [2.42, 15.34, 17.99], [4.84, 9.82, 18.88], [2.42, 11.94, 19.51], [4.84, 14.07, 20.14], [2.42, 8.55, 21.03], [4.84, 11.26, 21.83], [2.42, 11.26, 21.83], [2.42, 13.96, 22.63], [2.42, 16.95, 23.52], [2.42, 10.57, 24.15], [4.84, 12.75, 24.68], [0.01, 15.76, 25.73], [4.84, 9.89, 26.46], [2.42, 9.81, 26.5], [2.42, 12.7, 27.09], [2.42, 15.67, 28.16], [2.41, 9.53, 28.97], [4.83, 11.59, 28.99], [0.0, 14.39, 29.81], [2.42, 16.43, 52.59], [4.83, 13.82, 52.59], [2.43, 14.25, 52.05], [0.01, 16.01, 52.05], [4.84, 1.84, 50.47], [2.42, 0.08, 50.47], [0.0, 16.66, 49.92], [2.42, 2.26, 49.92], [2.41, 16.46, 46.69], [4.83, 13.85, 46.7], [2.42, 14.27, 46.14], [4.84, 16.03, 46.14], [4.84, 1.86, 44.57], [2.42, 0.1, 44.57], [4.83, 16.68, 44.01], [2.41, 2.28, 44.01], [2.41, 16.46, 40.83], [4.83, 13.85, 40.83], [2.42, 14.27, 40.27], [4.84, 16.03, 40.27], [4.84, 1.86, 38.7], [2.42, 0.1, 38.7], [4.83, 16.68, 38.14], [2.41, 2.28, 38.14], [2.37, 16.48, 34.94], [4.8, 13.86, 34.75], [2.54, 14.31, 34.24], [0.12, 16.09, 34.32], [0.13, 1.98, 32.91], [2.57, 0.25, 32.86], [4.78, 16.88, 32.32], [2.4, 2.5, 32.34], [2.42, 10.77, 52.59], [4.83, 8.15, 52.59], [2.43, 8.58, 52.05], [0.01, 10.34, 52.05], [4.84, 13.18, 50.47], [2.42, 11.42, 50.47], [0.0, 10.99, 49.92], [2.42, 13.6, 49.92], [2.41, 10.79, 46.69], [4.83, 8.18, 46.7], [2.42, 8.61, 46.14], [4.84, 10.36, 46.14], [4.84, 13.2, 44.57], [2.42, 11.44, 44.57], [4.83, 11.01, 44.01], [2.41, 13.62, 44.01], [2.41, 10.79, 40.83], [4.83, 8.18, 40.83], [2.42, 8.61, 40.27], [4.84, 10.36, 40.27], [4.84, 13.2, 38.7], [2.42, 11.44, 38.7], [4.83, 11.01, 38.14], [2.41, 13.62, 38.14], [2.39, 11.0, 34.94], [4.82, 8.4, 35.08], [2.6, 8.78, 34.43], [0.19, 10.53, 34.48], [0.11, 13.33, 32.52], [2.55, 11.54, 32.76], [4.82, 11.01, 32.13], [2.42, 13.65, 32.14], [2.42, 5.1, 52.59], [4.83, 2.49, 52.59], [2.43, 2.91, 52.05], [0.01, 4.67, 52.05], [4.84, 7.51, 50.47], [2.42, 5.75, 50.47], [0.0, 5.32, 49.92], [2.42, 7.93, 49.92], [2.41, 5.12, 46.69], [4.83, 2.51, 46.7], [2.42, 2.94, 46.14], [4.84, 4.69, 46.14], [4.84, 7.53, 44.57], [2.42, 5.77, 44.57], [4.83, 5.35, 44.01], [2.41, 7.95, 44.01], [2.41, 5.12, 40.83], [4.83, 2.51, 40.83], [2.42, 2.94, 40.27], [4.84, 4.69, 40.27], [4.84, 7.53, 38.7], [2.42, 5.77, 38.7], [4.83, 5.35, 38.14], [2.41, 7.95, 38.14], [2.41, 5.36, 34.96], [4.81, 2.69, 35.04], [2.59, 3.21, 34.58], [0.17, 4.88, 34.4], [0.21, 7.67, 32.94], [2.59, 5.97, 32.66], [0.02, 5.52, 32.33], [2.36, 8.22, 32.37]], "relaxed_positions_A": [[2.41, 6.69, 7.89], [4.83, 7.31, 8.07], [2.41, 0.95, 9.15], [2.42, 4.04, 9.78], [4.84, 6.01, 10.15], [2.42, 8.32, 10.86], [0.0, 2.83, 11.82], [2.42, 5.56, 12.57], [0.0, 5.59, 12.57], [4.84, 8.22, 13.36], [2.42, 2.7, 14.24], [4.84, 4.82, 14.87], [2.42, 6.94, 15.5], [0.0, 1.42, 16.39], [2.42, 4.13, 17.19], [4.84, 4.13, 17.19], [4.84, 6.84, 17.99], [2.42, 1.32, 18.88], [4.84, 3.44, 19.51], [2.42, 5.57, 20.14], [0.0, 0.05, 21.03], [2.42, 2.75, 21.83], [4.84, 2.75, 21.83], [4.84, 5.46, 22.63], [4.84, 8.44, 23.52], [4.84, 2.07, 24.15], [2.42, 4.23, 24.72], [2.42, 7.24, 25.71], [2.43, 1.35, 26.44], [0.01, 1.35, 26.5], [0.01, 4.13, 27.1], [0.01, 7.14, 28.23], [0.02, 0.98, 28.92], [2.44, 2.97, 29.04], [2.44, 5.79, 29.84], [4.83, 15.2, 7.89], [2.41, 15.82, 8.07], [4.83, 9.45, 9.15], [4.84, 12.54, 9.78], [2.42, 14.51, 10.15], [4.84, 16.82, 10.86], [2.42, 11.33, 11.82], [4.84, 14.06, 12.57], [2.42, 14.1, 12.57], [2.42, 16.72, 13.36], [4.84, 11.2, 14.24], [2.42, 13.32, 14.87], [4.84, 15.44, 15.5], [2.42, 9.93, 16.39], [4.84, 12.63, 17.19], [2.42, 12.63, 17.19], [2.42, 15.34, 17.99], [4.84, 9.82, 18.88], [2.42, 11.94, 19.51], [4.84, 14.07, 20.14], [2.42, 8.55, 21.03], [4.84, 11.26, 21.83], [2.42, 11.26, 21.83], [2.42, 13.96, 22.63], [2.42, 16.95, 23.52], [2.42, 10.57, 24.15], [4.84, 12.72, 24.72], [0.0, 15.74, 25.7], [4.84, 9.86, 26.46], [2.42, 9.84, 26.53], [2.42, 12.66, 27.08], [2.42, 15.64, 28.14], [2.42, 9.48, 28.96], [4.83, 11.55, 29.05], [0.0, 14.37, 29.81], [2.37, 16.5, 52.56], [4.79, 13.89, 52.56], [2.39, 14.31, 52.01], [-0.04, 16.08, 52.01], [4.79, 1.91, 50.43], [2.38, 0.15, 50.43], [-0.04, 16.73, 49.89], [2.38, 2.33, 49.88], [2.37, 16.52, 46.66], [4.79, 13.92, 46.66], [2.37, 14.34, 46.1], [4.79, 16.09, 46.1], [4.8, 1.93, 44.53], [2.37, 0.17, 44.53], [4.79, 16.75, 43.97], [2.37, 2.35, 43.97], [2.37, 16.52, 40.79], [4.79, 13.92, 40.79], [2.37, 14.34, 40.23], [4.79, 16.09, 40.23], [4.8, 1.93, 38.66], [2.37, 0.17, 38.66], [4.79, 16.75, 38.1], [2.37, 2.35, 38.1], [2.36, 16.52, 34.9], [4.8, 13.88, 34.71], [2.54, 14.36, 34.21], [0.11, 16.11, 34.32], [0.1, 2.01, 32.9], [2.54, 0.29, 32.84], [4.75, 16.92, 32.31], [2.39, 2.55, 32.33], [2.37, 10.83, 52.56], [4.79, 8.22, 52.56], [2.39, 8.65, 52.01], [-0.04, 10.41, 52.01], [4.79, 13.24, 50.43], [2.38, 11.48, 50.43], [-0.04, 11.06, 49.89], [2.38, 13.67, 49.88], [2.37, 10.86, 46.66], [4.79, 8.25, 46.66], [2.37, 8.67, 46.1], [4.79, 10.43, 46.1], [4.8, 13.26, 44.53], [2.37, 11.51, 44.53], [4.79, 11.08, 43.97], [2.37, 13.69, 43.97], [2.37, 10.86, 40.79], [4.79, 8.25, 40.79], [2.37, 8.67, 40.23], [4.79, 10.43, 40.23], [4.8, 13.26, 38.66], [2.37, 11.51, 38.66], [4.79, 11.08, 38.1], [2.37, 13.69, 38.1], [2.39, 11.02, 34.94], [4.83, 8.39, 35.08], [2.6, 8.79, 34.45], [0.19, 10.52, 34.54], [0.08, 13.37, 32.48], [2.53, 11.56, 32.75], [4.81, 11.03, 32.1], [2.42, 13.66, 32.11], [2.37, 5.16, 52.56], [4.79, 2.55, 52.56], [2.39, 2.98, 52.01], [-0.04, 4.74, 52.01], [4.79, 7.58, 50.43], [2.38, 5.81, 50.43], [-0.04, 5.39, 49.89], [2.38, 8.0, 49.88], [2.37, 5.19, 46.66], [4.79, 2.58, 46.66], [2.37, 3.0, 46.1], [4.79, 4.76, 46.1], [4.8, 7.59, 44.53], [2.37, 5.84, 44.53], [4.79, 5.41, 43.97], [2.37, 8.02, 43.97], [2.37, 5.19, 40.79], [4.79, 2.58, 40.79], [2.37, 3.0, 40.23], [4.79, 4.76, 40.23], [4.8, 7.59, 38.66], [2.37, 5.84, 38.66], [4.79, 5.41, 38.1], [2.37, 8.02, 38.1], [2.41, 5.39, 34.94], [4.8, 2.7, 35.04], [2.6, 3.24, 34.63], [0.18, 4.87, 34.41], [0.21, 7.67, 32.95], [2.59, 5.98, 32.63], [0.03, 5.52, 32.33], [2.36, 8.24, 32.38]], "largest_force_eV_per_A": 0.059}, "run_times": ["structure search with the learned potential PET-MAD and D3 (166 atoms): 288 s on 16 vCPUs (AMD EPYC).", "r²SCAN+rVV10 potentials and edges of a bulk crystal in our DFT code, 2 runs (7 to 8 atoms): 3 to 9 s each on 16 vCPUs (AMD EPYC, Intel Xeon).", "HSE06 band edges of a bulk crystal in our DFT code, 2 runs (7 to 8 atoms): 5 to 8 s each on 16 vCPUs (AMD EPYC).", "r²SCAN+rVV10 relaxation of a slab in our DFT code, 5 runs (70 to 166 atoms): 116 to 1,008 s each on 16 vCPUs (AMD EPYC, Intel Xeon).", "r²SCAN+rVV10 single point of a slab in our DFT code, 2 runs (166 atoms): 203 to 217 s each on 60 vCPUs (AMD EPYC).", "r²SCAN+rVV10 single point of a slab in our DFT code, 3 runs (70 to 96 atoms): 69 to 95 s each on 16 vCPUs (AMD EPYC)."]}